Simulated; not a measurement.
{"formula": "LiSr2OsN4", "space_group": "P2_1/m", "property": "effective masses", "method": {"name": "r²SCAN without spin–orbit coupling or phonons, as the bare bands' conductivity masses, averaged over each edge's carriers at 300 K", "program": "The DFT code and BoltzTraP2 26.3.1"}, "notes": ["A carrier's mass is the harmonic mean over directions.", "The distance to the next band is the least at one k-point, among the states within 0.1 eV of the edge.", "Spin–orbit coupling on its heavy atoms can change the masses markedly.", "The moments are held in their order, which a real crystal may have lost at 300 K. Another order, even of nearly the same energy, can halve or double a heavy mass.", "The remaining notes are on the crystal's structure and ground state.", "r²SCAN can choose the wrong magnetic order, or give one to a crystal that really has none."], "caution": "Some of these results are doubtful; see the notes after them.", "structure": {"cell": {"a": 6.162, "b": 5.824, "c": 6.895, "beta": 106.73}, "sites": [["Li", "2e", 0.1893, 0.25, 0.3117], ["Sr", "2e", 0.7229, 0.25, 0.4303], ["Sr", "2e", 0.7661, 0.25, 0.9414], ["Os", "2e", 0.2258, 0.25, 0.8019], ["N", "2e", 0.3842, 0.25, 0.067], ["N", "2e", 0.3957, 0.25, 0.6237], ["N", "4f", 0.0305, 0.0063, 0.7499]], "relaxed_in": "r²SCAN", "starting_structure": "a guess, made by putting other elements into another crystal's structure, and relaxing or resizing it with learned potentials"}, "values": {"electron_mass_mₑ": 4.0, "electron_masses_by_direction_mₑ": {"along b": 2.1, "at 3° from c": 4.7, "at 3° from the normal to the bc plane": 19}, "electron_density_of_states_mass_mₑ": 8.0, "effective_density_of_conduction_states_at_300_K_per_cm3": 5.6e+20, "distance_to_the_next_conduction_band_of_its_spin_eV": 0.0, "hole_mass_mₑ": 3.6, "hole_masses_by_direction_mₑ": {"along b": 1.6, "at 12° from c": 6.4, "at 12° from the normal to the bc plane": 29}, "hole_density_of_states_mass_mₑ": 8.4, "effective_density_of_valence_states_at_300_K_per_cm3": 6.1e+20, "distance_to_the_next_valence_band_of_its_spin_eV": 0.0}, "ground_state": {"method": "r²SCAN", "program": "dft", "energy_above_hull_meV_per_atom": 0, "magnetic_order": "antiferromagnetic"}, "notes_on_the_results": {"notes": ["HSE06 puts a band edge in another valley, so the masses may differ from these.", "The gap of these bands, 0.15 eV, is well under HSE06's, 0.86, but HSE06 can overstate the gaps of such compounds, so either may be the nearer.", "The real crystal may be a metal, without these band edges.", "The magnetic cell is twice as large as the crystal's primitive cell. That folds the bands, so the next band can be the same one, brought from another wavevector.", "The remaining notes are on the crystal's structure and ground state.", "In r²SCAN, a gap as narrow as this crystal's is often half the real one, or less."], "on_the_method": {"known_error": "We have no test on magnets or on bands as narrow as its electrons' and holes', whose masses depend strongly on the functional, and whose real carriers often hop as small polarons."}}, "run_times": {"this_property": ["r²SCAN single point with band energies, 7 runs (32 atoms, 105 k-points, spin-polarised): from 24 s (bands at 2 k-points) to 1.9 min (bands at 320 k-points) on 16 vCPUs (AMD EPYC), summing to 8.1 min.", "BoltzTraP2, band interpolation and Boltzmann transport (32 atoms, 14 bands, 647 irreducible k-points): 22 s on 4 vCPUs (Intel Xeon).", "Together these used 2.2 vCPU-hours."]}}